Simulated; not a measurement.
{"formula": "Ag4BiP10", "space_group": "R3m", "property": "orbital make-up of the electronic states", "method": {"name": "r²SCAN, with Löwdin's projections of the states", "program": "our DFT code", "known_error": "In our tests on 61 crystals, our DFT code and VASP agreed within 0.05 eV on a centre and 1 point on a share nine times in ten, but another choice of orbitals often changes a share by 10 to 60% of itself, and typically moves a centre by 0.1 eV, or by 0.3 for an early metal's d and 0.7 for a metal's p."}, "notes": ["Our DFT code projects the states on free atoms' orbitals, made orthogonal by Löwdin's method, and our own script averages over energy, so counts and shares are approximate.", "A shell's centre is the mean energy of the middle 80% of its filled states, over all its element's atoms, and its marks are the means around their 10% and 90% points. Its count includes its share of the bonds, so a formally empty shell has one too.", "Energies are from the Fermi level, and states are counted down to −12 eV, or −17 for Bi 6s, Bi 6p and P 3p. A shell may have gaps between its marks, so its centre is a mean and needn't be a level. Weight in a distant band can pull a mark far out, and the centre too.", "Densities of states are of both spins, and are converged to about 5%, except beside narrow peaks and in dips. Those at the Fermi level are averaged over about 0.1 eV, so beside a steep edge they take in its tail.", "The rest of the states lies in shells that aren't named, such as most elements' outer s, or in no orbital, as between the atoms. Most metals' empty p shells aren't projected on, so their neighbours' counts and shares take in part of that weight.", "These states are calculated without spin–orbit coupling, which would split Bi 6p."], "structure": {"cell": {"a": 7.589, "c": 18.861}, "sites": [["Ag", "3a", 0, 0, 0], ["Ag", "9b", 0.144, 0.856, 0.4624], ["Bi", "3a", 0, 0, 0.5866], ["P", "3a", 0, 0, 0.1318], ["P", "9b", 0.15, 0.85, 0.3302], ["P", "9b", 0.176, 0.824, 0.8357], ["P", "9b", 0.1758, 0.8242, 0.9517]], "relaxed_in": "r²SCAN", "starting_structure": "a guess, made by putting other elements into another crystal's structure, and relaxing or resizing it with learned potentials"}, "values": {"filled_shells": {"Ag 4d": {"electrons_per_atom": 9.8, "centre_eV": -5.05, "lower_mark_eV": -6.1, "upper_mark_eV": -3.4}, "Bi 6s": {"electrons_per_atom": 1.9, "centre_eV": -11.52, "lower_mark_eV": -13.2, "upper_mark_eV": -5.6}, "Bi 6p": {"electrons_per_atom": 2.9, "centre_eV": -3.9, "lower_mark_eV": -7.7, "upper_mark_eV": -1.0}, "P 3p": {"electrons_per_atom": 3.5, "centre_eV": -4.87, "lower_mark_eV": -10.2, "upper_mark_eV": -1.6}}, "states_at_the_fermi_level_per_eV_per_atom": 0.17, "mean_states_per_eV_per_atom_in_ranges_from_the_fermi_level": {"−1.5 to 0 eV": 0.21, "−0.3 to 0 eV": 0.14, "0 to 0.3 eV": 0.19, "0 to 1.5 eV": 0.3}, "shares_at_the_fermi_level_percent": {"P 3p": 38, "Bi 6p": 29, "Ag 4d": 4, "Bi 6s": 3, "the rest": 26}, "states_at_the_fermi_level_per_eV_per_atom_of_its_element": {"Ag 4d": 0.024, "Bi 6s": 0.083, "Bi 6p": 0.72, "P 3p": 0.095}}, "ground_state": {"method": "r²SCAN", "program": "our DFT code", "energy_above_hull_meV_per_atom": 33, "magnetic_order": "none"}, "notes_on_the_results": {"notes": ["Within 1.5 eV of the Fermi level the density of states, per eV and atom and averaged over about 0.1 eV, is highest (0.51) at the upper end of that range. Within 1.5 eV of the Fermi level it is lowest (0.049) at −0.55 eV."]}, "run_times": {"this_property": ["Our DFT code, r²SCAN single point with density of states (15 atoms, 6×6×6 k-mesh, 11×11×11 k-mesh for the density of states): 58 s on 16 vCPUs (AMD EPYC)."]}}